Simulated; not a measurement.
{"material": "P-6m2 MoP(10-10) on P6₃/mmc Mg₃BN₃(10-10)", "family": "metals on semiconductors and insulators", "design": {"substrate": "Mg3BN3", "film": "MoP", "fit": 1}, "method": "One abrupt interface between two stoichiometric slabs in vacuum, at 0 K, with the film strained to the substrate. Indices are on the axes of each space group's standard setting. Each crystal was relaxed beforehand in r²SCAN+rVV10 in VASP. The learned potential PET-MAD ranked its faces and endings, and with D3 chose the arrangement, and but for magnetic metals and some other magnets set the film's thinning and inner displacements and each slab's far face, which DFT holds as they are. r²SCAN+rVV10 in our DFT code (PAW, 480 eV, dipole correction) relaxed up to 6 Å on each side of the interface, and the same atoms of each slab alone, for up to three pairs of endings. The values are those of the pair with the highest work of separation less the cost of its two cuts, which is the potential's less what the bare slabs gain in DFT. Band edges are those of the unstrained bulk crystals in HSE06, plus any spin–orbit shift from r²SCAN in VASP, lined up by the atoms' potentials in each slab's middle, and followed to the interface along any field there.", "check_against_measurements": {"summary": "The barriers were compared with published measurements on 249 pairs, whatever face was measured and with a pair's two barriers related by its measured gap, and were 0.45 eV off for electrons and 0.53 for holes (root mean square), with the largest misses on wide gaps. Their differences between two substrates under one metal beat predicting none, though for electrons only narrowly without the gaps of over 5 eV, but those between two metals on one substrate didn't: they were 0.44 eV off against 0.38, though 70% of those measured at 0.2 eV or more had the right sign. The works were compared with those of 62 pairs, mostly from liquid drops on ceramics or glass and then raised by 28% (the median by which the solid metals' calculated surface energies exceed their liquids' measured surface tensions), and were 0.76 J/m² too high on average, most of all on nitrides, SiC and diamond, and their differences were worse than predicting none (1.04 against 0.54 J/m²). The dipole is unchecked. Where two metals' barriers were calculated to differ by 0.65 eV or more, the measured difference was typically a third of that, so a ranking of metals is the calculation's, and may not hold in real contacts. The 25 electron barriers that were calculated at 0.6 eV or less, with 1.5 eV or more for holes, were 0.5 eV too low on average. About a fifth of the library was added after this comparison: most of its magnets, ordered alloys and semimetals, every crystal of over 24 atoms, and those with Pr, Nd or a noble gas. Eleven electron barriers with those metals, seven of them Cr's, were then 0.77 eV off, or 0.43 without Cr on BN, which was 2.2 eV too low. Three more were stopped unfinished.", "properties": {"electron barrier": {"bar": "missed, with an error in a change of substrate of 0.63 eV, against a bar of 0.40 and 1.31 for predicting no change", "least_change_taken_as_resolved": "0.65 eV"}, "hole barrier": {"bar": "missed, with an error in a change of substrate of 0.80 eV, against a bar of 0.40 and 1.71 for predicting no change", "least_change_taken_as_resolved": "0.8 eV"}}, "failed": {"a barrier's change between two metals on one substrate": "an error of 0.44 eV, against a bar of 0.40 and 0.38 for predicting no change", "work of separation": "an error in a change of 1.04 J/m², against a bar of 0.45 and 0.54 for predicting no change"}}, "known_limit": "Against measurements of liquid metals on crystals with a gap, this method's works of separation did worse than predicting no change. They are those of ideal, clean faces, and can be many times the measured ones, above all on diamond, SiC and nitrides.", "warnings": ["Nothing tests how far the two crystals would react in time, or whether this interface could be grown. Other faces, endings or oxygen contents can give very different values."], "substrate": {"formula": "Mg3BN3", "space_group": "P6_3/mmc", "lattice_lengths_A": [3.521, 3.521, 15.99], "face": "(10-10)", "cells_in_the_ending": 1, "outer_planes_before_relaxing": "Mg₂N, Mg₂B₂N₄ at 1.0 Å, Mg₂N at 2.0 Å", "on_the_relaxed_bare_face": "each element's outermost atom lies at a depth of 0.0 Å for N, 0.0 Å for Mg and 0.9 Å for B", "hse06_gap_eV": 2.58, "r2scan_rvv10_gap_without_spin_orbit_coupling_eV": 1.81, "spin_orbit_coupling_included": false, "bare_ionisation_energy_eV": 4.66, "bare_electron_affinity_eV": 2.08}, "film": {"formula": "MoP", "space_group": "P-6m2", "lattice_lengths_A": [3.229, 3.229, 3.18], "face": "(10-10)", "cells_in_the_ending": 1, "outer_planes_before_relaxing": "P, Mo at 0.9 Å, P at 2.8 Å", "on_the_relaxed_bare_face": "each element's outermost atom lies at a depth of 0.0 Å for P and 1.0 Å for Mo", "note": "The lattice lengths are the unstrained crystal's, and the bare levels the strained film's.", "bare_work_function_eV": 5.42}, "fit": "11 cells of MoP(10-10) on 2 of Mg₃BN₃(10-10), with [2-42-3] along [1-210], in 112.6 Å² and 278 atoms; the film is strained by +2.5% and −2.7% in the plane and +0.2% along its normal", "values": {"electron_barrier_eV": 1.63, "hole_barrier_eV": 0.94, "work_of_separation_J_per_m2": 1.28, "shortest_distance_across_A": 1.68, "interface_dipole_eV": 1.7}, "standard_errors": {}, "definitions": {"electron_barrier_eV": "The substrate's conduction edge less the Fermi level.", "hole_barrier_eV": "The Fermi level less the substrate's valence edge.", "work_of_separation_J_per_m2": "The energy to part the interface into two relaxed slabs, with the film still strained.", "shortest_distance_across_A": "The shortest distance between an atom of the substrate and one of the film.", "interface_dipole_eV": "How far joining raises the film's levels against the substrate's, from where a common vacuum level puts them."}, "search": ["the learned potential PET-MAD, with D3's dispersion, relaxed 32 placings, and has a work of separation of 1.62 J/m² for this one", "Mg₃BN₃ ends, before relaxing and in one cell of its face, in Mg₂N, Mg₂B₂N₄ at 1.0 Å, Mg₂N at 2.0 Å", "MoP ends, before relaxing and in one cell of its face, in P, Mo at 0.9 Å, P at 2.8 Å"], "other_endings": [], "bonding": "shortest distance across 1.68 Å (P–N, the film's atom first); contacts within 1.17 times their covalent radii and 0.7 Å of both atoms' shortest: P–N 1.8 per nm² at 1.68–1.70 Å, P–Mg 3.6 per nm² at 2.46–2.82 Å, Mo–Mg 0.9 per nm² at 2.99 Å", "structure": {"cell_A": [[-7.042, 0.0, 0.0], [-3.521, -15.99, 0.0], [0.0, 0.0, 44.8]], "symbols": "Mg Mg N Mg Mg B B N N N N Mg Mg N Mg Mg N Mg Mg B B N N N N Mg Mg N Mg Mg N Mg Mg B B N N N N Mg Mg N Mg Mg N Mg Mg B B N N N N Mg Mg N Mg Mg N Mg Mg B B N N N N Mg Mg N Mg Mg N Mg Mg B B N N N N Mg Mg N Mg Mg N Mg Mg B B N N N N Mg Mg N Mg Mg N Mg Mg B B N N N N Mg Mg N Mg Mg N Mg Mg B B N N N N Mg Mg N Mg Mg N Mg Mg B B N N N N Mg Mg N Mg Mg N Mg Mg B B N N N N Mg Mg N Mg Mg N Mg Mg B B N N N N Mg Mg N Mo P Mo P Mo P Mo P Mo P Mo P Mo P Mo P Mo P Mo P Mo P Mo P Mo P Mo P Mo P Mo P Mo P Mo P Mo P Mo P Mo P Mo P Mo P Mo P Mo P Mo P Mo P Mo P Mo P Mo P Mo P Mo P Mo P Mo P Mo P Mo P Mo P Mo P Mo P Mo P Mo P Mo P Mo P Mo P Mo P Mo P Mo P Mo P Mo P Mo P Mo P Mo P Mo P Mo P Mo P", "substrate_atoms": 168, "positions_from_the_learned_potential_A": [[-3.52, -13.96, 6.85], [-3.52, -10.02, 6.86], [-3.52, -11.99, 6.86], [-5.28, -4.01, 7.93], [-5.28, -12.0, 7.78], [-1.76, -0.12, 7.72], [-5.28, -7.86, 7.71], [-5.28, -1.43, 7.86], [-5.28, -14.75, 7.65], [-5.28, -9.22, 7.65], [-5.28, -6.55, 7.86], [-3.52, -1.94, 8.79], [-3.52, -6.06, 8.8], [-3.52, -4.0, 8.77], [-5.28, -14.05, 9.75], [-5.28, -9.94, 9.75], [-5.28, -11.99, 9.8], [-3.52, -4.0, 10.83], [-3.52, -11.99, 10.81], [-7.04, -0.01, 10.81], [-3.52, -7.99, 10.82], [-3.52, -1.35, 10.84], [-3.52, -14.66, 10.79], [-3.52, -9.33, 10.79], [-3.52, -6.65, 10.85], [-5.28, -1.96, 11.83], [-5.28, -6.03, 11.83], [-5.28, -4.0, 11.83], [-7.04, -14.03, 12.84], [-7.04, -9.96, 12.84], [-7.04, -11.99, 12.84], [-5.28, -4.0, 13.86], [-5.28, -11.99, 13.86], [-1.76, 0.0, 13.86], [-5.28, -8.0, 13.86], [-5.28, -1.34, 13.86], [-5.28, -14.65, 13.86], [-5.28, -9.33, 13.86], [-5.28, -6.66, 13.86], [-3.52, -1.96, 14.87], [-3.52, -6.03, 14.87], [-3.52, -4.0, 14.87], [-5.28, -14.03, 15.89], [-5.28, -9.96, 15.89], [-5.28, -11.99, 15.89], [-3.52, -4.0, 16.91], [-3.52, -11.99, 16.91], [-0.0, 0.0, 16.91], [-3.52, -8.0, 16.91], [-3.52, -1.34, 16.91], [-3.52, -14.65, 16.91], [-3.52, -9.33, 16.91], [-3.52, -6.66, 16.91], [-5.28, -1.96, 17.92], [-5.28, -6.03, 17.92], [-5.28, -4.0, 17.92], [-7.02, -14.04, 18.93], [-7.02, -9.99, 18.94], [-7.02, -12.01, 18.97], [-5.33, -4.08, 19.96], [-5.26, -12.15, 20.02], [-5.27, -15.9, 19.95], [-5.29, -7.94, 19.91], [-5.31, -1.25, 19.92], [-5.25, -14.57, 19.92], [-5.26, -9.26, 19.86], [-5.31, -6.59, 19.94], [-3.54, -1.96, 20.84], [-3.54, -6.04, 20.94], [-3.56, -4.01, 20.96], [-5.22, -14.04, 22.12], [-5.23, -9.95, 21.85], [-5.2, -11.99, 22.11], [-7.11, -3.74, 23.09], [-6.96, -11.68, 23.11], [-3.56, -0.24, 22.79], [-7.08, -8.17, 22.91], [-7.06, -1.57, 22.99], [-6.98, -14.95, 22.6], [-6.99, -9.48, 22.81], [-7.12, -6.82, 22.92], [-5.29, -1.71, 24.13], [-5.29, -6.45, 23.86], [-5.36, -4.35, 24.14], [-7.05, -13.96, 6.85], [-7.04, -10.02, 6.86], [-7.05, -11.99, 6.86], [-1.76, -4.01, 7.93], [-8.81, -12.0, 7.78], [-5.28, -0.12, 7.72], [-1.76, -7.86, 7.71], [-1.76, -1.43, 7.86], [-8.81, -14.75, 7.65], [-8.8, -9.22, 7.65], [-1.76, -6.55, 7.86], [-7.04, -1.94, 8.79], [-7.04, -6.06, 8.8], [-7.04, -4.0, 8.77], [-8.8, -14.05, 9.75], [-8.8, -9.94, 9.75], [-8.8, -11.99, 9.8], [-7.04, -4.0, 10.83], [-7.04, -11.99, 10.81], [-3.52, -0.01, 10.81], [-7.04, -7.99, 10.82], [-7.04, -1.35, 10.84], [-7.04, -14.66, 10.79], [-7.04, -9.33, 10.79], [-7.04, -6.65, 10.85], [-1.76, -1.96, 11.83], [-1.76, -6.03, 11.83], [-1.76, -4.0, 11.83], [-3.52, -14.03, 12.84], [-3.52, -9.96, 12.84], [-3.52, -11.99, 12.84], [-1.76, -4.0, 13.86], [-8.8, -11.99, 13.86], [-5.28, 0.0, 13.86], [-1.76, -8.0, 13.86], [-1.76, -1.34, 13.86], [-8.8, -14.65, 13.86], [-8.8, -9.33, 13.86], [-1.76, -6.66, 13.86], [-7.04, -1.96, 14.87], [-7.04, -6.03, 14.87], [-7.04, -4.0, 14.87], [-8.8, -14.03, 15.89], [-8.8, -9.96, 15.89], [-8.8, -11.99, 15.89], [-7.04, -4.0, 16.91], [-7.04, -11.99, 16.91], [-3.52, 0.0, 16.91], [-7.04, -8.0, 16.91], [-7.04, -1.34, 16.91], [-7.04, -14.65, 16.91], [-7.04, -9.33, 16.91], [-7.04, -6.66, 16.91], [-1.76, -1.96, 17.92], [-1.76, -6.03, 17.92], [-1.76, -4.0, 17.92], [-3.5, -14.03, 18.92], [-3.49, -9.99, 18.95], [-3.5, -12.0, 18.97], [-1.77, -4.08, 19.96], [-8.78, -12.18, 20.03], [-8.81, -15.89, 19.95], [-1.75, -7.93, 19.91], [-1.77, -1.26, 19.93], [-8.78, -14.56, 19.93], [-8.77, -9.26, 19.86], [-1.76, -6.59, 19.94], [-7.06, -1.95, 20.89], [-7.06, -6.04, 21.02], [-7.08, -4.0, 21.06], [-8.75, -14.03, 22.16], [-8.74, -9.96, 21.84], [-8.73, -11.99, 22.13], [-3.68, -3.79, 22.95], [-3.44, -11.61, 23.12], [-7.03, -0.21, 22.85], [-3.46, -8.13, 22.86], [-3.62, -1.6, 22.93], [-3.47, -14.92, 22.66], [-3.46, -9.44, 22.72], [-3.5, -6.77, 22.86], [-1.83, -1.67, 24.1], [-1.83, -6.06, 23.79], [-2.0, -3.86, 24.17], [-6.5, -14.4, 37.95], [-4.42, -15.13, 37.22], [-5.06, -13.68, 35.33], [-10.02, -14.4, 34.39], [-6.5, -14.4, 32.53], [-4.42, -15.13, 31.59], [-5.07, -13.67, 29.73], [-10.03, -14.39, 28.79], [-3.64, -12.97, 26.95], [-4.44, -15.18, 25.93], [-9.38, -15.86, 37.95], [-3.78, -0.59, 37.22], [-7.94, -15.13, 35.33], [-5.86, -15.86, 34.39], [-9.38, -15.86, 32.53], [-3.78, -0.6, 31.59], [-7.95, -15.12, 29.74], [-5.86, -15.84, 28.81], [-6.5, -14.4, 26.99], [-3.76, -0.56, 26.01], [-1.7, -1.32, 37.95], [-6.66, -2.05, 37.22], [-0.26, -0.59, 35.33], [-5.22, -1.32, 34.39], [-1.7, -1.32, 32.53], [-6.66, -2.05, 31.59], [-0.26, -0.59, 29.75], [-5.22, -1.3, 28.83], [-9.39, -15.84, 27.02], [-6.66, -2.07, 26.16], [-4.58, -2.77, 37.95], [-2.5, -3.5, 37.22], [-3.14, -2.05, 35.33], [-1.06, -2.78, 34.39], [-4.58, -2.78, 32.53], [-2.5, -3.5, 31.59], [-3.13, -2.04, 29.75], [-1.05, -2.79, 28.85], [-1.71, -1.34, 27.05], [-2.35, -3.69, 25.83], [-7.46, -4.23, 37.95], [-5.38, -4.96, 37.22], [-6.02, -3.5, 35.33], [-3.94, -4.23, 34.39], [-7.46, -4.23, 32.53], [-5.38, -4.96, 31.59], [-6.0, -3.5, 29.76], [-3.92, -4.24, 28.8], [-4.49, -2.72, 27.04], [-5.34, -4.66, 25.8], [-3.3, -5.68, 37.95], [-8.26, -6.41, 37.22], [-1.86, -4.95, 35.33], [-6.82, -5.68, 34.39], [-3.3, -5.68, 32.53], [-8.26, -6.41, 31.59], [-1.85, -4.97, 29.75], [-6.79, -5.71, 28.84], [-7.4, -4.24, 27.08], [-8.23, -6.43, 26.11], [-6.18, -7.14, 37.95], [-4.1, -7.86, 37.22], [-4.74, -6.41, 35.33], [-2.66, -7.14, 34.39], [-6.18, -7.14, 32.53], [-4.1, -7.87, 31.59], [-4.73, -6.42, 29.74], [-2.66, -7.16, 28.8], [-3.33, -5.69, 27.0], [-4.11, -7.86, 25.95], [-2.02, -8.59, 37.95], [-6.98, -9.32, 37.22], [-7.62, -7.86, 35.33], [-5.54, -8.59, 34.39], [-2.02, -8.59, 32.53], [-6.98, -9.32, 31.59], [-7.62, -7.88, 29.74], [-5.54, -8.61, 28.8], [-6.14, -7.13, 27.02], [-6.98, -9.3, 25.97], [-4.9, -10.04, 37.95], [-2.82, -10.77, 37.22], [-3.46, -9.32, 35.33], [-8.42, -10.04, 34.39], [-4.9, -10.04, 32.53], [-2.82, -10.77, 31.59], [-3.46, -9.33, 29.73], [-8.42, -10.06, 28.78], [-2.03, -8.62, 26.99], [-2.84, -10.83, 25.86], [-7.78, -11.5, 37.95], [-5.7, -12.22, 37.22], [-6.34, -10.77, 35.33], [-4.26, -11.5, 34.39], [-7.78, -11.5, 32.53], [-5.7, -12.23, 31.59], [-6.34, -10.78, 29.73], [-4.26, -11.51, 28.77], [-4.91, -10.05, 26.98], [-5.73, -12.22, 25.85], [-3.62, -12.95, 37.95], [-8.58, -13.68, 37.22], [-9.22, -12.22, 35.33], [-7.14, -12.95, 34.39], [-3.62, -12.95, 32.53], [-8.58, -13.68, 31.59], [-9.23, -12.23, 29.73], [-7.15, -12.94, 28.78], [-7.79, -11.5, 26.97], [-8.59, -13.66, 25.89]], "relaxed_positions_A": [[-3.52, -13.96, 6.85], [-3.52, -10.02, 6.86], [-3.52, -11.99, 6.86], [-5.28, -4.01, 7.93], [-5.28, -12.0, 7.78], [-1.76, -0.12, 7.72], [-5.28, -7.86, 7.71], [-5.28, -1.43, 7.86], [-5.28, -14.75, 7.65], [-5.28, -9.22, 7.65], [-5.28, -6.55, 7.86], [-3.52, -1.94, 8.79], [-3.52, -6.06, 8.8], [-3.52, -4.0, 8.77], [-5.28, -14.05, 9.75], [-5.28, -9.94, 9.75], [-5.28, -11.99, 9.8], [-3.52, -4.0, 10.83], [-3.52, -11.99, 10.81], [-7.04, -0.01, 10.81], [-3.52, -7.99, 10.82], [-3.52, -1.35, 10.84], [-3.52, -14.66, 10.79], [-3.52, -9.33, 10.79], [-3.52, -6.65, 10.85], [-5.28, -1.96, 11.83], [-5.28, -6.03, 11.83], [-5.28, -4.0, 11.83], [-7.04, -14.03, 12.84], [-7.04, -9.96, 12.84], [-7.04, -11.99, 12.84], [-5.28, -4.0, 13.86], [-5.28, -11.99, 13.86], [-1.76, 0.0, 13.86], [-5.28, -8.0, 13.86], [-5.28, -1.34, 13.86], [-5.28, -14.65, 13.86], [-5.28, -9.33, 13.86], [-5.28, -6.66, 13.86], [-3.52, -1.96, 14.87], [-3.52, -6.03, 14.87], [-3.52, -4.0, 14.87], [-5.28, -14.03, 15.89], [-5.28, -9.96, 15.89], [-5.28, -11.99, 15.89], [-3.52, -4.0, 16.91], [-3.52, -11.99, 16.91], [0.0, 0.0, 16.91], [-3.52, -8.0, 16.91], [-3.52, -1.34, 16.91], [-3.52, -14.65, 16.91], [-3.52, -9.33, 16.91], [-3.52, -6.66, 16.91], [-5.28, -1.96, 17.92], [-5.28, -6.03, 17.92], [-5.28, -4.0, 17.92], [-7.01, -14.04, 18.92], [-7.02, -9.98, 18.94], [-7.01, -12.0, 18.97], [-5.32, -4.09, 19.97], [-5.25, -12.16, 20.0], [-5.27, -15.91, 19.95], [-5.28, -7.92, 19.91], [-5.31, -1.26, 19.93], [-5.25, -14.57, 19.92], [-5.25, -9.25, 19.85], [-5.31, -6.58, 19.96], [-3.54, -1.95, 20.85], [-3.53, -6.05, 20.96], [-3.55, -4.01, 20.99], [-5.21, -14.05, 22.1], [-5.22, -9.94, 21.83], [-5.2, -11.99, 22.09], [-7.09, -3.73, 23.11], [-6.95, -11.68, 23.06], [-3.54, -0.21, 22.82], [-7.07, -8.18, 22.91], [-7.07, -1.57, 23.01], [-6.96, -14.91, 22.68], [-6.98, -9.49, 22.77], [-7.1, -6.82, 22.95], [-5.29, -1.63, 24.14], [-5.28, -6.43, 23.84], [-5.35, -4.34, 24.19], [-7.05, -13.96, 6.85], [-7.04, -10.02, 6.86], [-7.05, -11.99, 6.86], [-1.76, -4.01, 7.93], [-8.81, -12.0, 7.78], [-5.28, -0.12, 7.72], [-1.76, -7.86, 7.71], [-1.76, -1.43, 7.86], [-8.81, -14.75, 7.65], [-8.8, -9.22, 7.65], [-1.76, -6.55, 7.86], [-7.04, -1.94, 8.79], [-7.04, -6.06, 8.8], [-7.04, -4.0, 8.77], [-8.8, -14.05, 9.75], [-8.8, -9.94, 9.75], [-8.8, -11.99, 9.8], [-7.04, -4.0, 10.83], [-7.04, -11.99, 10.81], [-3.52, -0.01, 10.81], [-7.04, -7.99, 10.82], [-7.04, -1.35, 10.84], [-7.04, -14.66, 10.79], [-7.04, -9.33, 10.79], [-7.04, -6.65, 10.85], [-1.76, -1.96, 11.83], [-1.76, -6.03, 11.83], [-1.76, -4.0, 11.83], [-3.52, -14.03, 12.84], [-3.52, -9.96, 12.84], [-3.52, -11.99, 12.84], [-1.76, -4.0, 13.86], [-8.8, -11.99, 13.86], [-5.28, 0.0, 13.86], [-1.76, -8.0, 13.86], [-1.76, -1.34, 13.86], [-8.8, -14.65, 13.86], [-8.8, -9.33, 13.86], [-1.76, -6.66, 13.86], [-7.04, -1.96, 14.87], [-7.04, -6.03, 14.87], [-7.04, -4.0, 14.87], [-8.8, -14.03, 15.89], [-8.8, -9.96, 15.89], [-8.8, -11.99, 15.89], [-7.04, -4.0, 16.91], [-7.04, -11.99, 16.91], [-3.52, 0.0, 16.91], [-7.04, -8.0, 16.91], [-7.04, -1.34, 16.91], [-7.04, -14.65, 16.91], [-7.04, -9.33, 16.91], [-7.04, -6.66, 16.91], [-1.76, -1.96, 17.92], [-1.76, -6.03, 17.92], [-1.76, -4.0, 17.92], [-3.49, -14.04, 18.92], [-3.49, -9.97, 18.94], [-3.49, -12.0, 18.97], [-1.77, -4.09, 19.97], [-8.77, -12.17, 20.01], [-8.8, -15.9, 19.95], [-1.74, -7.92, 19.9], [-1.77, -1.27, 19.94], [-8.77, -14.57, 19.92], [-8.77, -9.25, 19.85], [-1.76, -6.57, 19.95], [-7.06, -1.94, 20.9], [-7.06, -6.06, 21.03], [-7.07, -4.01, 21.08], [-8.73, -14.05, 22.12], [-8.73, -9.95, 21.82], [-8.73, -12.0, 22.1], [-3.67, -3.76, 22.99], [-3.44, -11.63, 23.08], [-7.03, -0.21, 22.85], [-3.45, -8.14, 22.86], [-3.6, -1.58, 22.95], [-3.45, -14.91, 22.66], [-3.45, -9.45, 22.73], [-3.5, -6.78, 22.88], [-1.82, -1.66, 24.11], [-1.82, -6.09, 23.81], [-1.98, -3.86, 24.24], [-6.52, -14.4, 38.03], [-4.44, -15.13, 37.31], [-5.08, -13.68, 35.41], [-10.04, -14.4, 34.48], [-6.51, -14.4, 32.62], [-4.43, -15.13, 31.68], [-5.08, -13.68, 29.81], [-10.04, -14.39, 28.87], [-3.67, -12.97, 27.02], [-4.45, -15.2, 26.0], [-9.4, -15.86, 38.03], [-3.8, -0.59, 37.31], [-7.96, -15.13, 35.41], [-5.87, -15.86, 34.48], [-9.39, -15.86, 32.62], [-3.79, -0.6, 31.68], [-7.95, -15.12, 29.82], [-5.88, -15.85, 28.88], [-6.52, -14.4, 27.05], [-3.78, -0.57, 26.03], [-1.72, -1.32, 38.03], [-6.68, -2.05, 37.31], [-0.27, -0.59, 35.41], [-5.23, -1.32, 34.48], [-1.71, -1.32, 32.62], [-6.67, -2.05, 31.68], [-0.27, -0.59, 29.82], [-5.23, -1.31, 28.91], [-9.4, -15.85, 27.09], [-6.67, -2.02, 26.19], [-4.6, -2.77, 38.03], [-2.51, -3.5, 37.31], [-3.15, -2.05, 35.41], [-1.07, -2.78, 34.48], [-4.59, -2.78, 32.62], [-2.51, -3.5, 31.68], [-3.15, -2.05, 29.82], [-1.06, -2.79, 28.91], [-1.73, -1.35, 27.09], [-2.37, -3.66, 25.88], [-7.48, -4.23, 38.03], [-5.4, -4.95, 37.31], [-6.04, -3.5, 35.41], [-3.95, -4.23, 34.48], [-7.47, -4.23, 32.62], [-5.39, -4.96, 31.68], [-6.02, -3.5, 29.83], [-3.94, -4.24, 28.86], [-4.49, -2.72, 27.08], [-5.33, -4.66, 25.84], [-3.32, -5.68, 38.03], [-8.28, -6.41, 37.31], [-1.87, -4.95, 35.41], [-6.84, -5.68, 34.48], [-3.31, -5.68, 32.62], [-8.27, -6.41, 31.68], [-1.88, -4.97, 29.83], [-6.82, -5.69, 28.9], [-7.4, -4.24, 27.1], [-8.26, -6.46, 26.17], [-6.2, -7.13, 38.03], [-4.12, -7.86, 37.31], [-4.76, -6.41, 35.41], [-2.67, -7.14, 34.48], [-6.19, -7.14, 32.62], [-4.11, -7.87, 31.68], [-4.75, -6.42, 29.82], [-2.68, -7.16, 28.88], [-3.34, -5.69, 27.04], [-4.13, -7.88, 25.97], [-2.04, -8.59, 38.03], [-7.0, -9.32, 37.31], [-7.64, -7.86, 35.41], [-5.55, -8.59, 34.48], [-2.03, -8.59, 32.62], [-6.99, -9.32, 31.68], [-7.63, -7.87, 29.82], [-5.55, -8.6, 28.87], [-6.14, -7.11, 27.09], [-7.0, -9.29, 26.06], [-4.92, -10.04, 38.03], [-2.84, -10.77, 37.31], [-3.47, -9.32, 35.41], [-8.44, -10.04, 34.48], [-4.91, -10.04, 32.62], [-2.83, -10.77, 31.68], [-3.48, -9.33, 29.81], [-8.44, -10.05, 28.87], [-2.06, -8.62, 27.05], [-2.86, -10.87, 25.89], [-7.8, -11.5, 38.03], [-5.72, -12.22, 37.31], [-6.36, -10.77, 35.41], [-4.27, -11.5, 34.48], [-7.79, -11.5, 32.62], [-5.71, -12.23, 31.68], [-6.35, -10.77, 29.81], [-4.28, -11.5, 28.85], [-4.93, -10.04, 27.03], [-5.75, -12.19, 25.92], [-3.64, -12.95, 38.03], [-8.6, -13.68, 37.31], [-9.24, -12.22, 35.41], [-7.16, -12.95, 34.48], [-3.63, -12.95, 32.62], [-8.59, -13.68, 31.68], [-9.24, -12.22, 29.81], [-7.16, -12.95, 28.86], [-7.81, -11.5, 27.04], [-8.61, -13.62, 25.96]], "largest_force_eV_per_A": 0.035}, "run_times": ["structure search with the learned potential PET-MAD and D3 (278 atoms): 745 s on 16 vCPUs (AMD EPYC).", "r²SCAN+rVV10 potentials and edges of a bulk crystal in our DFT code (14 atoms): 5 s on 16 vCPUs (AMD EPYC).", "HSE06 band edges of a bulk crystal in our DFT code (14 atoms): 7 s on 16 vCPUs (AMD EPYC).", "r²SCAN+rVV10 relaxation of a slab in our DFT code, 3 runs (110 to 278 atoms): 123 to 1,021 s each on 16 vCPUs (AMD EPYC).", "r²SCAN+rVV10 single point of a slab in our DFT code (278 atoms): 426 s on 60 vCPUs (AMD EPYC).", "r²SCAN+rVV10 single point of a slab in our DFT code, 2 runs (110 to 168 atoms): 120 to 221 s each on 16 vCPUs (AMD EPYC, Intel Xeon)."]}